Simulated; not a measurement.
{"material": "Ibam SiSe₂(010) on R3m BaTiO₃(11-20)", "family": "junctions of semiconductors and insulators", "design": {"substrate": "BaTiO3 R3m", "film": "SiSe2", "fit": 1}, "method": "One abrupt interface between two stoichiometric slabs in vacuum, at 0 K, with the film strained to the substrate. Indices are on the axes of each space group's standard setting. Each crystal was relaxed beforehand in r²SCAN+rVV10 in VASP. The learned potential PET-MAD ranked its faces and endings, and with D3 chose the arrangement, and but for magnetic metals and some other magnets set the film's thinning and inner displacements and each slab's far face, which DFT holds as they are. r²SCAN+rVV10 in our DFT code (PAW, 480 eV, dipole correction) relaxed up to 6 Å on each side of the interface, and the same atoms of each slab alone, for up to three pairs of endings. The values are those of the pair with the highest work of separation less the cost of its two cuts, which is the potential's less what the bare slabs gain in DFT. Band edges are those of the unstrained bulk crystals in HSE06, plus any spin–orbit shift from r²SCAN in VASP, lined up by the atoms' potentials in each slab's middle, and followed to the interface along any field there.", "check_against_measurements": {"summary": "The valence offsets were compared with published measurements on 103 pairs, whatever face was measured, and the conduction offsets on 40, many of them derived from measured gaps. They were 0.91 and 0.93 eV off (root mean square). Half of the valence offsets were within 0.38 eV, but 19 missed by over 1 eV, and the worst by 3.9 eV. Sorted afterwards, those with a face that is said to be made neutral by a partly filled plane, or with a warning of a field, did no better than predicting no change, and those with a gap of over 6 eV were about 1.2 eV off. The work and the dipole are unchecked. About a fifth of the library was added after this comparison: most of its magnets, ordered alloys and semimetals, every crystal of over 24 atoms, and those with Pr, Nd or a noble gas.", "properties": {"valence offset": {"bar": "missed, with a mean error in a change of 0.92 eV, against a bar of 0.35 and 1.76 for predicting no change", "least_change_taken_as_resolved": "0.95 eV"}, "conduction offset": {"bar": "missed, with a mean error in a change of 0.70 eV, against a bar of 0.35 and 1.42 for predicting no change", "least_change_taken_as_resolved": "0.95 eV"}}}, "known_limit": "Our DFT code often warns that a k-mesh, which is shifted off Γ, lacks the crystal's symmetry. For 107 bulk crystals with that warning, the HSE06 gaps were within 0.1 eV of VASP's. Its effect on the slabs is untested.", "warnings": ["Nothing tests how far the two crystals would react in time, or whether this interface could be grown. Other faces, endings or oxygen contents can give very different values."], "caution": "Some of these results are doubtful; see the notes after them.", "substrate": {"formula": "BaTiO3", "space_group": "R3m", "lattice_lengths_A": [5.654, 5.654, 6.944], "face": "(11-20)", "cells_in_the_ending": 1, "outer_planes_before_relaxing": "O, BaTiO at 1.4 Å, O₂ at 2.8 Å (the cut goes through a plane of O₂, and leaves it partly filled, with O)", "on_the_relaxed_bare_face": "each element's outermost atom lies at a depth of 0.0 Å for O, 1.0 Å for Ba and 1.2 Å for Ti", "hse06_gap_eV": 3.67, "r2scan_rvv10_gap_without_spin_orbit_coupling_eV": 2.6, "spin_orbit_coupling_included": true, "bare_ionisation_energy_eV": 7.01, "bare_electron_affinity_eV": 3.35}, "film": {"formula": "SiSe2", "space_group": "Ibam", "lattice_lengths_A": [6.008, 9.642, 5.851], "face": "(010)", "cells_in_the_ending": 1, "outer_planes_before_relaxing": "Se₂, Si₂ at 1.2 Å, Se₂ at 2.4 Å", "on_the_relaxed_bare_face": "each element's outermost atom lies at a depth of 0.0 Å for Se and 1.2 Å for Si", "note": "The lattice lengths are the unstrained crystal's, and the bare levels the strained film's.", "hse06_gap_eV": 2.66, "r2scan_rvv10_gap_without_spin_orbit_coupling_eV": 2.04, "spin_orbit_coupling_included": true, "bare_ionisation_energy_eV": 6.17, "bare_electron_affinity_eV": 3.52}, "fit": "2 cells of SiSe₂(010) on 3 of BaTiO₃(11-20), with [001] along [1-102], in 68.0 Å² and 153 atoms; the film is strained by −0.1% and −3.2% in the plane and +2.5% along its normal", "values": {"valence_offset_eV": 0.62, "conduction_offset_eV": -0.39, "work_of_separation_J_per_m2": 0.27, "shortest_distance_across_A": 2.78, "interface_dipole_eV": -0.22, "alignment": "straddling (type I), with the lower conduction edge in SiSe₂ and the higher valence edge in SiSe₂"}, "standard_errors": {}, "definitions": {"valence_offset_eV": "The film's valence edge less the substrate's.", "conduction_offset_eV": "The film's conduction edge less the substrate's.", "work_of_separation_J_per_m2": "The energy to part the interface into two relaxed slabs, with the film still strained.", "shortest_distance_across_A": "The shortest distance between an atom of the substrate and one of the film.", "interface_dipole_eV": "How far joining raises the film's levels against the substrate's, from where a common vacuum level puts them."}, "search": ["the learned potential PET-MAD, with D3's dispersion, relaxed 32 placings, and has a work of separation of 0.34 J/m² for this one", "BaTiO₃ ends, before relaxing and in one cell of its face, in O, BaTiO at 1.4 Å, O₂ at 2.8 Å (the cut goes through a plane of O₂, and leaves it partly filled, with O)", "SiSe₂ ends, before relaxing and in one cell of its face, in Se₂, Si₂ at 1.2 Å, Se₂ at 2.4 Å"], "other_endings": [], "bonding": "shortest distance across 2.78 Å (Se–O, the film's atom first); contacts within 1.17 times their covalent radii and 0.7 Å of both atoms' shortest: Se–Ti 1.5 per nm² at 3.24 Å, Se–Ba 4.4 per nm² at 3.50–3.83 Å", "structure": {"cell_A": [[0.015, 5.664, 0.0], [-12.005, 0.0, 0.0], [0.0, 0.0, 53.76]], "symbols": "O Ba Ti O O O Ba Ti O O O Ba Ti O O O Ba Ti O O O Ba Ti O O O Ba Ti O O O Ba Ti O O O Ba Ti O O O Ba Ti O O O Ba Ti O O O Ba Ti O O O Ba Ti O O O Ba Ti O O O Ba Ti O O O Ba Ti O O O Ba Ti O O O Ba Ti O O O Ba Ti O O O Ba Ti O O O Ba Ti O O O Ba Ti O O Se Se Si Si Se Se Se Se Si Si Se Se Se Se Si Si Se Se Se Se Si Si Se Se Se Se Si Si Se Se Se Se Si Si Se Se Se Se Si Si Se Se Se Se Si Si Se Se", "substrate_atoms": 105, "positions_from_the_learned_potential_A": [[-6.03, 4.23, 7.42], [-4.01, 5.64, 8.45], [-6.0, 3.03, 8.67], [-4.04, 2.67, 8.59], [-6.03, 4.16, 10.08], [-6.05, 1.24, 9.93], [-4.0, 2.82, 11.45], [-5.95, 0.08, 11.39], [-4.06, 5.61, 11.39], [-6.04, 1.34, 12.81], [-6.03, 4.17, 12.85], [-3.99, 5.66, 14.24], [-5.96, 2.89, 14.24], [-4.06, 2.77, 14.24], [-6.03, 4.17, 15.64], [-6.04, 1.34, 15.67], [-4.0, 2.83, 17.07], [-5.96, 0.05, 17.07], [-4.05, 5.6, 17.07], [-6.04, 1.34, 18.46], [-6.03, 4.17, 18.5], [-3.99, 5.66, 19.9], [-5.96, 2.89, 19.9], [-4.06, 2.77, 19.9], [-6.03, 4.15, 21.26], [-6.04, 1.34, 21.37], [-4.0, 2.82, 22.71], [-5.95, 0.08, 22.78], [-4.07, 5.6, 22.75], [-6.05, 1.24, 24.24], [-6.04, 4.15, 24.07], [-3.98, 5.66, 25.79], [-6.0, 3.04, 25.49], [-4.05, 2.7, 25.56], [-6.03, 4.24, 26.75], [-2.03, 4.23, 7.42], [-0.0, 5.64, 8.45], [-2.0, 3.03, 8.67], [-0.04, 2.67, 8.59], [-2.03, 4.16, 10.08], [-2.04, 1.24, 9.93], [0.0, 2.82, 11.45], [-1.94, 0.08, 11.39], [-0.06, 5.61, 11.39], [-2.04, 1.34, 12.81], [-2.03, 4.17, 12.85], [0.01, 5.66, 14.24], [-1.95, 2.89, 14.24], [-0.06, 2.77, 14.24], [-2.03, 4.17, 15.64], [-2.04, 1.34, 15.67], [0.0, 2.83, 17.07], [-1.96, 0.05, 17.07], [-0.05, 5.6, 17.07], [-2.04, 1.34, 18.46], [-2.03, 4.17, 18.5], [0.01, 5.66, 19.9], [-1.95, 2.89, 19.9], [-0.06, 2.77, 19.9], [-2.04, 4.16, 21.26], [-2.05, 1.34, 21.35], [-0.01, 2.82, 22.68], [-1.96, 0.08, 22.76], [-0.07, 5.61, 22.75], [-2.07, 1.24, 24.2], [-2.04, 4.15, 24.06], [-0.01, 5.66, 25.62], [-1.98, 3.02, 25.48], [-0.02, 2.67, 25.47], [-1.94, 4.23, 26.72], [-10.03, 4.23, 7.42], [-8.01, 5.64, 8.45], [-10.0, 3.03, 8.67], [-8.04, 2.67, 8.59], [-10.03, 4.16, 10.08], [-10.05, 1.24, 9.93], [-8.0, 2.82, 11.45], [-9.95, 0.08, 11.39], [-8.06, 5.61, 11.39], [-10.04, 1.34, 12.81], [-10.04, 4.17, 12.85], [-7.99, 5.66, 14.24], [-9.96, 2.89, 14.24], [-8.06, 2.77, 14.24], [-10.04, 4.17, 15.64], [-10.04, 1.34, 15.67], [-8.0, 2.83, 17.07], [-9.97, 0.05, 17.07], [-8.06, 5.6, 17.07], [-10.04, 1.34, 18.46], [-10.04, 4.17, 18.5], [-7.99, 5.66, 19.9], [-9.96, 2.89, 19.9], [-8.06, 2.77, 19.9], [-10.04, 4.17, 21.25], [-10.04, 1.35, 21.35], [-7.99, 2.82, 22.69], [-9.93, 0.08, 22.75], [-8.05, 5.6, 22.73], [-10.02, 1.23, 24.21], [-10.02, 4.12, 23.98], [-8.0, 5.66, 25.82], [-10.01, 3.03, 25.41], [-8.06, 2.69, 25.56], [-10.09, 4.28, 26.63], [-9.56, 1.47, 46.34], [-0.08, 4.31, 46.34], [-10.83, 0.06, 45.1], [-10.82, 2.89, 45.1], [-0.1, 1.48, 43.87], [-9.54, 4.31, 43.87], [-0.54, 4.32, 41.39], [-9.1, 1.47, 41.39], [-1.82, 2.9, 40.16], [-1.83, 0.07, 40.14], [-9.1, 4.31, 38.92], [-0.55, 1.49, 38.92], [-9.55, 1.49, 36.44], [-0.09, 4.31, 36.44], [-10.83, 0.06, 35.22], [-10.83, 2.9, 35.2], [-0.1, 1.47, 33.98], [-9.54, 4.32, 33.97], [-0.73, 4.31, 30.62], [-9.09, 1.49, 31.59], [-2.37, 2.93, 29.9], [-2.4, 0.03, 29.93], [-8.99, 4.32, 29.15], [-1.7, 1.46, 28.29], [-3.56, 1.47, 46.34], [-6.08, 4.31, 46.34], [-4.83, 0.06, 45.1], [-4.82, 2.89, 45.1], [-6.1, 1.48, 43.87], [-3.54, 4.31, 43.87], [-6.55, 4.32, 41.39], [-3.1, 1.47, 41.39], [-7.82, 2.9, 40.16], [-7.83, 0.07, 40.14], [-3.1, 4.31, 38.92], [-6.55, 1.49, 38.92], [-3.55, 1.49, 36.44], [-6.1, 4.31, 36.44], [-4.83, 0.06, 35.22], [-4.82, 2.9, 35.2], [-6.11, 1.47, 33.98], [-3.54, 4.32, 33.97], [-6.56, 4.29, 31.76], [-3.1, 1.5, 31.51], [-7.76, 2.91, 30.42], [-7.77, 0.04, 30.44], [-4.02, 4.31, 29.2], [-6.52, 1.46, 29.14]], "relaxed_positions_A": [[-6.03, 4.23, 7.42], [-4.01, 5.64, 8.45], [-6.0, 3.03, 8.67], [-4.04, 2.67, 8.59], [-6.03, 4.16, 10.08], [-6.05, 1.24, 9.93], [-4.0, 2.82, 11.45], [-5.95, 0.08, 11.39], [-4.06, 5.61, 11.39], [-6.04, 1.34, 12.81], [-6.03, 4.17, 12.85], [-3.99, 5.66, 14.24], [-5.96, 2.89, 14.24], [-4.06, 2.77, 14.24], [-6.03, 4.17, 15.64], [-6.04, 1.34, 15.67], [-4.0, 2.83, 17.07], [-5.96, 0.05, 17.07], [-4.05, 5.6, 17.07], [-6.04, 1.34, 18.46], [-6.03, 4.17, 18.5], [-3.99, 5.66, 19.9], [-5.96, 2.89, 19.9], [-4.06, 2.77, 19.9], [-6.03, 4.16, 21.28], [-6.04, 1.34, 21.37], [-4.01, 2.81, 22.71], [-5.95, 0.07, 22.76], [-4.06, 5.58, 22.75], [-6.04, 1.22, 24.23], [-6.04, 4.14, 24.07], [-3.99, 5.63, 25.72], [-6.01, 3.02, 25.49], [-4.05, 2.68, 25.56], [-6.04, 4.22, 26.75], [-2.03, 4.23, 7.42], [-0.0, 5.64, 8.45], [-2.0, 3.03, 8.67], [-0.04, 2.67, 8.59], [-2.03, 4.16, 10.08], [-2.04, 1.24, 9.93], [0.0, 2.82, 11.45], [-1.94, 0.08, 11.39], [-0.06, 5.61, 11.39], [-2.04, 1.34, 12.81], [-2.03, 4.17, 12.85], [0.01, 5.66, 14.24], [-1.95, 2.89, 14.24], [-0.06, 2.77, 14.24], [-2.03, 4.17, 15.64], [-2.04, 1.34, 15.67], [0.0, 2.83, 17.07], [-1.96, 0.05, 17.07], [-0.05, 5.6, 17.07], [-2.04, 1.34, 18.46], [-2.03, 4.17, 18.5], [0.01, 5.66, 19.9], [-1.95, 2.89, 19.9], [-0.06, 2.77, 19.9], [-2.04, 4.16, 21.27], [-2.05, 1.34, 21.36], [-0.01, 2.8, 22.68], [-1.96, 0.06, 22.74], [-0.07, 5.6, 22.75], [-2.07, 1.23, 24.2], [-2.04, 4.13, 24.07], [-0.01, 5.62, 25.6], [-1.99, 2.99, 25.48], [-0.03, 2.64, 25.48], [-1.95, 4.21, 26.73], [-10.03, 4.23, 7.42], [-8.01, 5.64, 8.45], [-10.0, 3.03, 8.67], [-8.04, 2.67, 8.59], [-10.03, 4.16, 10.08], [-10.05, 1.24, 9.93], [-8.0, 2.82, 11.45], [-9.95, 0.08, 11.39], [-8.06, 5.61, 11.39], [-10.04, 1.34, 12.81], [-10.04, 4.17, 12.85], [-7.99, 5.66, 14.24], [-9.96, 2.89, 14.24], [-8.06, 2.77, 14.24], [-10.04, 4.17, 15.64], [-10.04, 1.34, 15.67], [-8.0, 2.83, 17.07], [-9.97, 0.05, 17.07], [-8.06, 5.6, 17.07], [-10.04, 1.34, 18.46], [-10.04, 4.17, 18.5], [-7.99, 5.66, 19.9], [-9.96, 2.89, 19.9], [-8.06, 2.77, 19.9], [-10.04, 4.17, 21.26], [-10.04, 1.34, 21.36], [-7.99, 2.8, 22.7], [-9.94, 0.06, 22.73], [-8.05, 5.59, 22.74], [-10.03, 1.22, 24.2], [-10.03, 4.12, 24.01], [-8.01, 5.63, 25.71], [-10.02, 3.0, 25.43], [-8.06, 2.67, 25.55], [-10.1, 4.24, 26.66], [-9.55, 1.49, 46.37], [-0.07, 4.32, 46.37], [-10.82, 0.07, 45.13], [-10.81, 2.9, 45.13], [-0.09, 1.49, 43.9], [-9.53, 4.32, 43.9], [-0.53, 4.34, 41.41], [-9.09, 1.49, 41.41], [-1.81, 2.91, 40.19], [-1.82, 0.08, 40.16], [-9.09, 4.32, 38.94], [-0.53, 1.5, 38.94], [-9.54, 1.5, 36.47], [-0.08, 4.32, 36.47], [-10.82, 0.08, 35.25], [-10.81, 2.91, 35.22], [-0.09, 1.49, 34.0], [-9.53, 4.33, 34.0], [-0.72, 4.32, 30.67], [-9.08, 1.51, 31.64], [-2.35, 2.94, 29.9], [-2.37, 0.04, 29.93], [-8.98, 4.34, 29.2], [-1.62, 1.47, 28.31], [-3.54, 1.49, 46.37], [-6.07, 4.32, 46.37], [-4.81, 0.07, 45.13], [-4.81, 2.9, 45.13], [-6.09, 1.49, 43.9], [-3.52, 4.32, 43.9], [-6.53, 4.34, 41.41], [-3.09, 1.49, 41.41], [-7.81, 2.91, 40.19], [-7.82, 0.08, 40.16], [-3.08, 4.32, 38.94], [-6.54, 1.5, 38.94], [-3.54, 1.5, 36.47], [-6.08, 4.32, 36.47], [-4.82, 0.08, 35.25], [-4.81, 2.91, 35.22], [-6.09, 1.49, 34.0], [-3.53, 4.33, 34.0], [-6.53, 4.31, 31.8], [-3.09, 1.51, 31.5], [-7.75, 2.93, 30.46], [-7.76, 0.06, 30.49], [-4.0, 4.33, 29.22], [-6.51, 1.48, 29.19]], "largest_force_eV_per_A": 0.038}, "notes_on_the_results": {"warnings": ["BaTiO₃'s bare levels, and so the dipole, are those of its partly filled plane, and may be far from a real surface's. So may the line-up, where the crystals hardly bond.", "The joined cell has rearranged, moving an atom of Se in SiSe₂ by 1.3 Å, and another search could end elsewhere."]}, "run_times": ["structure search with the learned potential PET-MAD and D3 (153 atoms): 293 s on 16 vCPUs (Intel Xeon).", "r²SCAN+rVV10 potentials and edges of a bulk crystal in our DFT code, 2 runs (5 to 6 atoms): 6 to 8 s each on 16 vCPUs (AMD EPYC, Intel Xeon).", "HSE06 band edges of a bulk crystal in our DFT code, 2 runs (5 to 6 atoms): 6 to 11 s each on 16 vCPUs (AMD EPYC).", "r²SCAN+rVV10 relaxation of a slab in our DFT code, 3 runs (48 to 153 atoms): 48 to 992 s each on 16 vCPUs (AMD EPYC, Intel Xeon).", "r²SCAN+rVV10 single point of a slab in our DFT code, 3 runs (48 to 153 atoms): 59 to 165 s each on 16 vCPUs (AMD EPYC, Intel Xeon)."]}